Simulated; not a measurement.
{"formula": "LiLuF4", "space_group": "I4_1/a", "property": "relaxed structure and ground state", "method": {"name": "BEEF-vdW", "program": "VASP 6.6.1", "in_general": "The crystal is relaxed with density functional theory in VASP, a plane-wave PAW code, using BEEF-vdW, a nonlocal van der Waals functional that was trained on molecules, solids and surfaces, with spin. DFT starts from a learned potential's guess (PET-MAD or PET-OMat) where that lies near the starting structure, and from the starting structure too where the guess goes far. A few collinear magnetic orders are tried wherever a moment survives, and the relaxation keeps the starting symmetry unless such an order lowers it. All this is at 0 K, for perfectly ordered crystals, without zero-point energy, spin–orbit coupling or a Hubbard U. VASP gives the energies, forces and stresses, and our own optimiser moves the atoms and the cell, with the stress corrected for the finite cutoff."}, "structure": {"origin_choice": 2, "cell": {"a": 5.216, "c": 10.773}, "sites": [["Li", "4a", 0, 0.25, 0.125], ["Lu", "4b", 0, 0.25, 0.625], ["F", "16f", 0.1675, 0.0336, 0.7947]], "relaxed_in": "BEEF-vdW", "starting_structure": "a guess, made by putting other elements into another crystal's structure, and relaxing or resizing it with learned potentials", "before_relaxation": {"space_group": "I4_1/a", "origin_choice": 2, "cell": {"a": 5.132, "c": 10.507}, "sites": [["Li", "4a", 0, 0.25, 0.125], ["Lu", "4b", 0, 0.25, 0.625], ["F", "16f", 0.1673, 0.0328, 0.7937]]}}, "values": {"volume_Å3_per_atom": 12.21, "density_g_per_cm3": 5.84, "formation_energy_eV_per_atom": -3.832, "band_gap_eV": 7.74, "least_direct_gap_eV": 7.81, "magnetic_order": "none"}, "notes_on_the_results": {"notes": ["Relaxed LiLuF₄: space group I4_1/a, 12 atoms in the primitive cell, 12.21 Å³ per atom, 5.84 g/cm³", "Neighbours: Li has 4 F at 1.92 Å [LiF₄ tetrahedron, angles 102 to 127°]. Lu has 8 F (4 at 2.24 and 4 at 2.32 Å) [LuF₈ triangular dodecahedron]. F has 1 Li at 1.92 Å and 2 Lu at 2.24 and 2.32 Å. The shortest Li–Lu distance is 3.69 Å, Li–Li 3.75 Å and Lu–Lu 3.75 Å.", "Formation energy: −3.832 eV per atom, from bcc Li (space group Im-3m), hcp Lu (space group P6_3/mmc) and F₂ molecules.", "Magnetism: no moments survive from a start with parallel spins.", "Band gap (BEEF-vdW): 7.74 eV, indirect, from a point near k = (0.18, 0.16, 1) to Γ. The least direct gap is 7.81 eV, at Γ. Here k is in the reciprocal axes of the conventional cell."]}, "run_times": {"this_calculation": ["The learned potential PET-MAD, first guess at the structure, which DFT may not use (12 atoms): 15 s on 4 vCPUs (Intel Xeon).", "VASP, BEEF-vdW single point, 2 runs (12 atoms): 60 s (32 k-points, spin-polarised, light settings) and 87 s (128 k-points) on 16 vCPUs (AMD EPYC).", "The learned potential PET-OMat, finite-difference Hessian to precondition DFT's relaxation (12 atoms): 10 s on 4 vCPUs (Intel Xeon).", "VASP, BEEF-vdW relaxation (12 atoms, 32 k-points, 4 steps): 2.1 min on 16 vCPUs (AMD EPYC).", "VASP, BEEF-vdW single point with band energies (12 atoms, 75 k-points, bands at 94 k-points): 2.5 min on 16 vCPUs (AMD EPYC).", "Together these used 1.9 vCPU-hours."]}}